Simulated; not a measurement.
{"formula": "AgBe4SbO7", "space_group": "P6_3mc", "property": "Bader charges", "method": {"name": "r²SCAN, with Bader's analysis of the density", "program": "our DFT code", "known_error": "In our tests on over 100 crystals, our DFT code's and VASP's mean charges of an element differed by 0.01 e in the median, and by about 0.3 e at most, in perchlorates, where our DFT code's match a calculation with all the electrons."}, "notes": ["Sites are numbered by element in the order of the structure's list, and are given only where an element's atoms differ by 0.05 e or more.", "A Bader charge is not an oxidation state: in a salt it's usually smaller, and in an alloy it also counts how the atoms share the space.", "Our own script averages the atoms' charges, and gives any maximum of the density on a bond between two like atoms of a non-metal or metalloid to those atoms.", "The values leave out spin–orbit coupling.", "The remaining notes are on the crystal's structure and ground state.", "r²SCAN puts Cu's and Ag's filled d levels too high, so such a compound's gap is typically 0.8 to 1.5 eV too narrow, and can close."], "structure": {"cell": {"a": 5.456, "c": 8.892}, "sites": [["Ag", "2b", "1/3", "2/3", 0], ["Be", "2a", 0, 0, 0.0639], ["Be", "6c", 0.1656, 0.8344, 0.3116], ["Sb", "2b", "1/3", "2/3", 0.6247], ["O", "2a", 0, 0, 0.2496], ["O", "6c", 0.1615, 0.8385, 0.4964], ["O", "6c", 0.4954, 0.5046, 0.2535]], "relaxed_in": "r²SCAN", "starting_structure": "a guess, made by putting other elements into another crystal's structure, and relaxing or resizing it with learned potentials"}, "values": {"mean_charges_e": {"Ag": 0.7, "Be": 1.76, "Sb": 3.13, "O": -1.55}, "charges_of_unlike_sites_e": {"O1": -1.75, "O2": -1.52, "O3": -1.52}, "mean_basin_volumes_Å3": {"Ag": 16.0, "Be": 1.4, "Sb": 8.5, "O": 12.1}}, "ground_state": {"method": "r²SCAN", "program": "our DFT code", "energy_above_hull_meV_per_atom": 0, "magnetic_order": "none"}, "run_times": {"this_property": ["Our DFT code, r²SCAN single point with Bader charges (26 atoms, 245 k-points): 14 s on 4 vCPUs (AMD EPYC)."]}}